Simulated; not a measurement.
{"series": "Thermal ALD from Rh(C2H4)2(acac) and O2", "what_changes": "the film or its face", "about": "These values are gathered from the members' own records, and the series may have further members that aren't given here. A pair of members is compared in the methods that have both. The methods disagree on it if two put it in opposite orders, each by more than any stated margin, and it's otherwise too close to tell if one is within that margin. Signs are counted likewise. A percentage is null where the mean size is within the margin. Agreement between methods doesn't show that they're right.", "quantities": [{"quantity": "the lowest temperature at which the film grows, limited or not, in K", "methods_and_checks": ["Our own mean-field simulations of thermal ALD on one face of the film, every 25 °C from 50 to 650 °C, with rate constants from plane-wave DFT: rev-vdW-DF2's structures and vibrations, and each functional's single points. Doses are 10 Pa of the precursor for 2 s and 100 Pa of each co-reactant for 10 s. optB88-vdW is close kin to rev-vdW-DF2, and RPBE has no dispersion, which can give a molecule a false barrier to landing. The model has only the film's own surface and buries free carbon only where a quantity says so, so it can miss the decomposition that ends a real window. It assumes that by-products never return, so that an uphill cycle can run, that a dose of Si or B limits itself, and that just one layer of a compound film can react in a cycle, and mixes freely. It also assumes that H and a co-reactant's own species don't crowd the precursor's, though in DFT's layers they do. Many windows rest on that, so a note gives rev-vdW-DF2's value with shared crowding where it differs. Each cycle has its own list of steps, whose choice can change a carbon-bearing precursor's growth hundreds of times, and decide whether there is any. A full layer can jam, since a step's products need their whole size in it, which can give a false lack of growth. Growth can be very sensitive to those sizes: making one residue 7% smaller cut one cycle's a hundredfold, and giving fragments that differ only in H their own sizes, in place of one, moved some onsets by over 200 K, in several functionals alike. Growth counts as the film's where it's near its composition, the precursor doesn't go on depositing with its residues, and no one foreign solid stays favoured, with over one atom a nm² of its foreign elements on the face, through all the doses (in unlimited growth, the precursor's) of the last cycle, or of most of the last ones where they swing. One usually is after some dose, so a real film may be impure. Growth doesn't count as self-limited where a longer dose of the precursor, or of a co-reactant with Al or Zn, was found to raise the deposit steeply, to several layers. All four functionals put every checked deposition from a halide, a carbonyl or RuO4 too far uphill, by about half of its enthalpy's mean size, so a lack of growth, or etching, may be false even where they agree. This model missed our pass mark against published processes (70% of each outcome right, and temperatures within 50 K, better than guessing their median and 75% in order). So did an earlier version, whose cases guided its changes. It ran at its own doses, on flat faces, and is fitted to no case, but wasn't built blind to any. Growth counted, self-limited or not, at any temperature that the paper tried, unless one foreign solid stayed favoured. The figures are rev-vdW-DF2's. Its new cases are too few for a pass. Of 6 processes that grew the metal, it grew it in 3, but all of those are just old cases with one more dose. In 6 that grew an oxide or a nitride, it grew no metal, but nothing else either. For 7 precursors, its temperatures of decomposition were a mean 219 K from the published ones (42% of the absolute temperature; +162 K with its sign), or 120 K (23%; +40 K) if their carbon can become graphite, against 85 K for guessing their median. Many of the published ones are only upper bounds, and one is disputed. On the old cases, which are no test of the changes, it grew the metal in 19 of the 24 that did (RPBE in 4, and rev-vdW-DF2 in 2 if every adsorbate crowds every other), and wrongly in 3 of the 11 that didn't. It was off by 78 K (16%; +58 K) in 18 lowest reported temperatures of growth, against 47 K for guessing, and by 267 K (50%; +255 K) in 8 of decomposition, or 126 K (24%; +37 K) with graphite, against 86 K. Temperatures outside 50 to 650 °C count as those ends, and without graphite 9 of the 15 precursors didn't decompose below 650 °C. Most of the processes that grew the metal burn the ligands of Ru, Rh or Ir, and none confirms the model's growth from a chloride, or of a silicide or an aluminide. The model also missed our pass mark on published processes for Co, Cu, Ni, Pt, W and four nitrides, with no silicide or aluminide among them. They were listed beforehand, but the model was then changed after runs on closely related cycles, and a few weren't calculated. In rev-vdW-DF2 it grew the metal in 13 of 15 that did (7 if every adsorbate crowds every other, and 4 in RPBE), though two of those were only a Cu precursor's own decomposition. The count stayed at 13 until more of nitrogen's steps were added, which made it 14, but that came after these results had been seen, so the gain is no test. It grew the metal in just 2 of 12 more that had been set aside as poorer tests. It grew a conducting nitride in 2 of 10 that did, and only from 450 °C. Of 28 that gave an oxide, another nitride or nothing, it wrongly grew the conductor in 11 (4 with that crowding), and nothing in 14. With O₂ or O₃ as the only co-reactant, all 12 processes of Co, Cu, Ni and W really gave oxides, but it gave the metal in 7. It was off by a mean 122 K (23% of the absolute temperature; +89 K with its sign) in 11 lowest reported temperatures of growth, most of all on the nitrides, against 79 K for guessing their median. In 11 temperatures of decomposition, many only bounds and none on Cu or Ni, it was off by 264 K (51%; +264 K), or 135 K (26%; +84 K) with graphite, against 66 K. Those figures count as 650 °C the 2 that didn't grow below that, and the 7 that didn't decompose (1 with graphite)."], "members": [{"member": "Rh(100)", "note": "None up to 923 K in RPBE. With shared crowding, 748 K. The cycles already deposit from 348 K in r²SCAN+rVV10 (solid Rh2O3), and only the favouring of that solid keeps this from counting. How much of it would form wasn't calculated. At 250 °C rev-vdW-DF2 favours solid C after Rh(C2H4)2(acac), by 0.66 eV an atom; and RhO2 after O2, by 0.48 eV an atom. The model keeps such atoms on top, for another dose to remove, so a real film may be less pure, or that solid. The precursor's carbon has no sink in the model's main runs, so any that stays shuts the face, and limits the growth by assumption. A lack of deposition by the precursor alone, or a window's upper end, is therefore no sign that it's stable. In the other limit, if its carbon can also become graphite with no barrier, which may be too easy, the precursor alone first goes on depositing at 175 °C in rev-vdW-DF2. Only bare C atoms and chains become graphite, so any other fragments can jam the face, and delay that by over 100 K. RhO2 leaves as fast as its vapour pressure in the model allows at 350 to 425 °C in RPBE. That rate is an upper bound, and the pressure can be several powers of ten off, so any etching, onset or end of growth there is unsure. Up to 400 °C the film is etched as RhO2 in only some functionals (375 to 400 °C in RPBE), so that may be their error. At 375 °C that gas's vapour pressure is about 1e-17 Pa in rev-vdW-DF2, 1e-23 Pa in r²SCAN+rVV10, 1e-18 Pa in optB88-vdW and 1e-5 Pa in RPBE. Near or below the simulated amounts of O*, DFT's layers rebuild the face or react, so their saturation is unsure, and a real face may go on reacting.", "rev-vdW-DF2": 348.0, "r²SCAN+rVV10": 373.0, "optB88-vdW": 373.0}, {"member": "Rh(111)", "note": "None up to 923 K in RPBE. With shared crowding, 723 K. The cycles already deposit from 348 K in rev-vdW-DF2 (solid C), 398 K in r²SCAN+rVV10 (solid C) and 348 K in optB88-vdW (solid C), and only the favouring of that solid keeps this from counting. How much of it would form wasn't calculated. At 275 °C rev-vdW-DF2 favours solid C after Rh(C2H4)2(acac), by 1.02 eV an atom; and RhO2 after O2, by 0.39 eV an atom. The model keeps such atoms on top, for another dose to remove, so a real film may be less pure, or that solid. Its outcome depends on steps whose tops weren't found. The precursor's carbon has no sink in the model's main runs, so any that stays shuts the face, and limits the growth by assumption. A lack of deposition by the precursor alone, or a window's upper end, is therefore no sign that it's stable. In the other limit, if its carbon can also become graphite with no barrier, which may be too easy, the precursor alone first goes on depositing at 150 °C in rev-vdW-DF2. Only bare C atoms and chains become graphite, so any other fragments can jam the face, and delay that by over 100 K. RhO2 leaves as fast as its vapour pressure in the model allows at 350 to 400 °C in RPBE. That rate is an upper bound, and the pressure can be several powers of ten off, so any etching, onset or end of growth there is unsure. Up to 400 °C the film is etched as RhO2 in only some functionals (375 to 400 °C in RPBE), so that may be their error. At 375 °C that gas's vapour pressure is about 1e-17 Pa in rev-vdW-DF2, 1e-23 Pa in r²SCAN+rVV10, 1e-18 Pa in optB88-vdW and 1e-5 Pa in RPBE.", "rev-vdW-DF2": 398.0, "r²SCAN+rVV10": 498.0, "optB88-vdW": 398.0}, {"member": "Rh(211)", "note": "None up to 923 K in RPBE. With shared crowding, 698 K. The cycles already deposit from 373 K in rev-vdW-DF2 (solid C) and 348 K in optB88-vdW (solid C), and only the favouring of that solid keeps this from counting. How much of it would form wasn't calculated. At 275 °C rev-vdW-DF2 favours solid C after Rh(C2H4)2(acac), by 0.89 eV an atom; and RhO2 after O2, by 0.46 eV an atom. The model keeps such atoms on top, for another dose to remove, so a real film may be less pure, or that solid. In the model all sites are alike, and each fragment and top has the best place that was found, so on this face every site can act as the step's edge, and the terraces have no paths of their own. The precursor's carbon has no sink in the model's main runs, so any that stays shuts the face, and limits the growth by assumption. A lack of deposition by the precursor alone, or a window's upper end, is therefore no sign that it's stable. In the other limit, if its carbon can also become graphite with no barrier, which may be too easy, the precursor alone first goes on depositing at 150 °C in rev-vdW-DF2. Only bare C atoms and chains become graphite, so any other fragments can jam the face, and delay that by over 100 K. RhO2 leaves as fast as its vapour pressure in the model allows at 350 to 425 °C in RPBE. That rate is an upper bound, and the pressure can be several powers of ten off, so any etching, onset or end of growth there is unsure. Up to 400 °C the film is etched as RhO2 in only some functionals (375 to 400 °C in RPBE), so that may be their error. At 375 °C that gas's vapour pressure is about 1e-17 Pa in rev-vdW-DF2, 1e-23 Pa in r²SCAN+rVV10, 1e-18 Pa in optB88-vdW and 1e-5 Pa in RPBE. In rev-vdW-DF2 at 75 to 150 and 325 to 650 °C the cycles leave over 1.5 units of adsorbed oxide on each nm². It's crowded by its footprint, a rough rule on which the growth can depend strongly. Near or below the simulated amounts of C* and O*, DFT's layers rebuild the face or react, so their saturation is unsure, and a real face may go on reacting.", "rev-vdW-DF2": 398.0, "r²SCAN+rVV10": 398.0, "optB88-vdW": 373.0}], "agreement": {"margin": 25.0, "all methods": {"on_each_member's_sign": {"agree": 3, "disagree": 0}, "on_each_pair's_order": {"agree": 0, "disagree": 0, "too_close_to_tell": 3}}, "r²SCAN+rVV10 against rev-vdW-DF2": {"on_each_member's_sign": {"agree": 3, "disagree": 0}, "on_each_pair's_order": {"agree": 1, "disagree": 0, "too_close_to_tell": 2}, "mean_difference": 41.7, "mean_absolute_difference_as_percent_of_the_mean_size": 10.9, "mean_absolute_difference_in_changes_between_members_as_percent_of_their_mean_size": 200.0}, "optB88-vdW against rev-vdW-DF2": {"on_each_member's_sign": {"agree": 3, "disagree": 0}, "on_each_pair's_order": {"agree": 0, "disagree": 0, "too_close_to_tell": 3}, "mean_difference": 0.0, "mean_absolute_difference_as_percent_of_the_mean_size": 4.4, "mean_absolute_difference_in_changes_between_members_as_percent_of_their_mean_size": 100.0}}}, {"quantity": "the lowest temperature at which one dose of the precursor by itself leaves a C atom a nm² in broken ligands, in K", "methods_and_checks": ["Our own mean-field simulations of thermal ALD on one face of the film, every 25 °C from 50 to 650 °C, with rate constants from plane-wave DFT: rev-vdW-DF2's structures and vibrations, and each functional's single points. Doses are 10 Pa of the precursor for 2 s and 100 Pa of each co-reactant for 10 s. optB88-vdW is close kin to rev-vdW-DF2, and RPBE has no dispersion, which can give a molecule a false barrier to landing. The model has only the film's own surface and buries free carbon only where a quantity says so, so it can miss the decomposition that ends a real window. It assumes that by-products never return, so that an uphill cycle can run, that a dose of Si or B limits itself, and that just one layer of a compound film can react in a cycle, and mixes freely. It also assumes that H and a co-reactant's own species don't crowd the precursor's, though in DFT's layers they do. Many windows rest on that, so a note gives rev-vdW-DF2's value with shared crowding where it differs. Each cycle has its own list of steps, whose choice can change a carbon-bearing precursor's growth hundreds of times, and decide whether there is any. A full layer can jam, since a step's products need their whole size in it, which can give a false lack of growth. Growth can be very sensitive to those sizes: making one residue 7% smaller cut one cycle's a hundredfold, and giving fragments that differ only in H their own sizes, in place of one, moved some onsets by over 200 K, in several functionals alike. Growth counts as the film's where it's near its composition, the precursor doesn't go on depositing with its residues, and no one foreign solid stays favoured, with over one atom a nm² of its foreign elements on the face, through all the doses (in unlimited growth, the precursor's) of the last cycle, or of most of the last ones where they swing. One usually is after some dose, so a real film may be impure. Growth doesn't count as self-limited where a longer dose of the precursor, or of a co-reactant with Al or Zn, was found to raise the deposit steeply, to several layers. All four functionals put every checked deposition from a halide, a carbonyl or RuO4 too far uphill, by about half of its enthalpy's mean size, so a lack of growth, or etching, may be false even where they agree. This model missed our pass mark against published processes (70% of each outcome right, and temperatures within 50 K, better than guessing their median and 75% in order). So did an earlier version, whose cases guided its changes. It ran at its own doses, on flat faces, and is fitted to no case, but wasn't built blind to any. Growth counted, self-limited or not, at any temperature that the paper tried, unless one foreign solid stayed favoured. The figures are rev-vdW-DF2's. Its new cases are too few for a pass. Of 6 processes that grew the metal, it grew it in 3, but all of those are just old cases with one more dose. In 6 that grew an oxide or a nitride, it grew no metal, but nothing else either. For 7 precursors, its temperatures of decomposition were a mean 219 K from the published ones (42% of the absolute temperature; +162 K with its sign), or 120 K (23%; +40 K) if their carbon can become graphite, against 85 K for guessing their median. Many of the published ones are only upper bounds, and one is disputed. On the old cases, which are no test of the changes, it grew the metal in 19 of the 24 that did (RPBE in 4, and rev-vdW-DF2 in 2 if every adsorbate crowds every other), and wrongly in 3 of the 11 that didn't. It was off by 78 K (16%; +58 K) in 18 lowest reported temperatures of growth, against 47 K for guessing, and by 267 K (50%; +255 K) in 8 of decomposition, or 126 K (24%; +37 K) with graphite, against 86 K. Temperatures outside 50 to 650 °C count as those ends, and without graphite 9 of the 15 precursors didn't decompose below 650 °C. Most of the processes that grew the metal burn the ligands of Ru, Rh or Ir, and none confirms the model's growth from a chloride, or of a silicide or an aluminide. The model also missed our pass mark on published processes for Co, Cu, Ni, Pt, W and four nitrides, with no silicide or aluminide among them. They were listed beforehand, but the model was then changed after runs on closely related cycles, and a few weren't calculated. In rev-vdW-DF2 it grew the metal in 13 of 15 that did (7 if every adsorbate crowds every other, and 4 in RPBE), though two of those were only a Cu precursor's own decomposition. The count stayed at 13 until more of nitrogen's steps were added, which made it 14, but that came after these results had been seen, so the gain is no test. It grew the metal in just 2 of 12 more that had been set aside as poorer tests. It grew a conducting nitride in 2 of 10 that did, and only from 450 °C. Of 28 that gave an oxide, another nitride or nothing, it wrongly grew the conductor in 11 (4 with that crowding), and nothing in 14. With O₂ or O₃ as the only co-reactant, all 12 processes of Co, Cu, Ni and W really gave oxides, but it gave the metal in 7. It was off by a mean 122 K (23% of the absolute temperature; +89 K with its sign) in 11 lowest reported temperatures of growth, most of all on the nitrides, against 79 K for guessing their median. In 11 temperatures of decomposition, many only bounds and none on Cu or Ni, it was off by 264 K (51%; +264 K), or 135 K (26%; +84 K) with graphite, against 66 K. Those figures count as 650 °C the 2 that didn't grow below that, and the 7 that didn't decompose (1 with graphite)."], "members": [{"member": "Rh(100)", "note": "None up to 923 K in RPBE. Perhaps lower in rev-vdW-DF2, r²SCAN+rVV10 and optB88-vdW. The precursor's carbon has no sink in the model's main runs, so any that stays shuts the face, and limits the growth by assumption. A lack of deposition by the precursor alone, or a window's upper end, is therefore no sign that it's stable. In the other limit, if its carbon can also become graphite with no barrier, which may be too easy, the precursor alone first goes on depositing at 175 °C in rev-vdW-DF2. Only bare C atoms and chains become graphite, so any other fragments can jam the face, and delay that by over 100 K. Near or below the simulated amounts of O*, DFT's layers rebuild the face or react, so their saturation is unsure, and a real face may go on reacting.", "rev-vdW-DF2": 323.0, "r²SCAN+rVV10": 323.0, "optB88-vdW": 323.0}, {"member": "Rh(111)", "note": "None up to 923 K in RPBE. Perhaps lower in rev-vdW-DF2, r²SCAN+rVV10 and optB88-vdW. Its outcome depends on steps whose tops weren't found. The precursor's carbon has no sink in the model's main runs, so any that stays shuts the face, and limits the growth by assumption. A lack of deposition by the precursor alone, or a window's upper end, is therefore no sign that it's stable. In the other limit, if its carbon can also become graphite with no barrier, which may be too easy, the precursor alone first goes on depositing at 150 °C in rev-vdW-DF2. Only bare C atoms and chains become graphite, so any other fragments can jam the face, and delay that by over 100 K.", "rev-vdW-DF2": 323.0, "r²SCAN+rVV10": 323.0, "optB88-vdW": 323.0}, {"member": "Rh(211)", "note": "None up to 923 K in RPBE. Perhaps lower in rev-vdW-DF2, r²SCAN+rVV10 and optB88-vdW. In the model all sites are alike, and each fragment and top has the best place that was found, so on this face every site can act as the step's edge, and the terraces have no paths of their own. The precursor's carbon has no sink in the model's main runs, so any that stays shuts the face, and limits the growth by assumption. A lack of deposition by the precursor alone, or a window's upper end, is therefore no sign that it's stable. In the other limit, if its carbon can also become graphite with no barrier, which may be too easy, the precursor alone first goes on depositing at 150 °C in rev-vdW-DF2. Only bare C atoms and chains become graphite, so any other fragments can jam the face, and delay that by over 100 K. Near or below the simulated amounts of C* and O*, DFT's layers rebuild the face or react, so their saturation is unsure, and a real face may go on reacting.", "rev-vdW-DF2": 323.0, "r²SCAN+rVV10": 323.0, "optB88-vdW": 323.0}], "agreement": {"margin": 25.0, "all methods": {"on_each_member's_sign": {"agree": 3, "disagree": 0}, "on_each_pair's_order": {"agree": 0, "disagree": 0, "too_close_to_tell": 3}}, "r²SCAN+rVV10 against rev-vdW-DF2": {"on_each_member's_sign": {"agree": 3, "disagree": 0}, "on_each_pair's_order": {"agree": 0, "disagree": 0, "too_close_to_tell": 3}, "mean_difference": 0.0, "mean_absolute_difference_as_percent_of_the_mean_size": 0.0, "mean_absolute_difference_in_changes_between_members_as_percent_of_their_mean_size": null}, "optB88-vdW against rev-vdW-DF2": {"on_each_member's_sign": {"agree": 3, "disagree": 0}, "on_each_pair's_order": {"agree": 0, "disagree": 0, "too_close_to_tell": 3}, "mean_difference": 0.0, "mean_absolute_difference_as_percent_of_the_mean_size": 0.0, "mean_absolute_difference_in_changes_between_members_as_percent_of_their_mean_size": null}}}, {"quantity": "the lowest temperature at which the precursor by itself goes on depositing if its carbon can also become graphite with no barrier, in K", "methods_and_checks": ["Our own mean-field simulations of thermal ALD on one face of the film, every 25 °C from 50 to 650 °C, with rate constants from plane-wave DFT: rev-vdW-DF2's structures and vibrations, and each functional's single points. Doses are 10 Pa of the precursor for 2 s and 100 Pa of each co-reactant for 10 s. optB88-vdW is close kin to rev-vdW-DF2, and RPBE has no dispersion, which can give a molecule a false barrier to landing. The model has only the film's own surface and buries free carbon only where a quantity says so, so it can miss the decomposition that ends a real window. It assumes that by-products never return, so that an uphill cycle can run, that a dose of Si or B limits itself, and that just one layer of a compound film can react in a cycle, and mixes freely. It also assumes that H and a co-reactant's own species don't crowd the precursor's, though in DFT's layers they do. Many windows rest on that, so a note gives rev-vdW-DF2's value with shared crowding where it differs. Each cycle has its own list of steps, whose choice can change a carbon-bearing precursor's growth hundreds of times, and decide whether there is any. A full layer can jam, since a step's products need their whole size in it, which can give a false lack of growth. Growth can be very sensitive to those sizes: making one residue 7% smaller cut one cycle's a hundredfold, and giving fragments that differ only in H their own sizes, in place of one, moved some onsets by over 200 K, in several functionals alike. Growth counts as the film's where it's near its composition, the precursor doesn't go on depositing with its residues, and no one foreign solid stays favoured, with over one atom a nm² of its foreign elements on the face, through all the doses (in unlimited growth, the precursor's) of the last cycle, or of most of the last ones where they swing. One usually is after some dose, so a real film may be impure. Growth doesn't count as self-limited where a longer dose of the precursor, or of a co-reactant with Al or Zn, was found to raise the deposit steeply, to several layers. All four functionals put every checked deposition from a halide, a carbonyl or RuO4 too far uphill, by about half of its enthalpy's mean size, so a lack of growth, or etching, may be false even where they agree. This model missed our pass mark against published processes (70% of each outcome right, and temperatures within 50 K, better than guessing their median and 75% in order). So did an earlier version, whose cases guided its changes. It ran at its own doses, on flat faces, and is fitted to no case, but wasn't built blind to any. Growth counted, self-limited or not, at any temperature that the paper tried, unless one foreign solid stayed favoured. The figures are rev-vdW-DF2's. Its new cases are too few for a pass. Of 6 processes that grew the metal, it grew it in 3, but all of those are just old cases with one more dose. In 6 that grew an oxide or a nitride, it grew no metal, but nothing else either. For 7 precursors, its temperatures of decomposition were a mean 219 K from the published ones (42% of the absolute temperature; +162 K with its sign), or 120 K (23%; +40 K) if their carbon can become graphite, against 85 K for guessing their median. Many of the published ones are only upper bounds, and one is disputed. On the old cases, which are no test of the changes, it grew the metal in 19 of the 24 that did (RPBE in 4, and rev-vdW-DF2 in 2 if every adsorbate crowds every other), and wrongly in 3 of the 11 that didn't. It was off by 78 K (16%; +58 K) in 18 lowest reported temperatures of growth, against 47 K for guessing, and by 267 K (50%; +255 K) in 8 of decomposition, or 126 K (24%; +37 K) with graphite, against 86 K. Temperatures outside 50 to 650 °C count as those ends, and without graphite 9 of the 15 precursors didn't decompose below 650 °C. Most of the processes that grew the metal burn the ligands of Ru, Rh or Ir, and none confirms the model's growth from a chloride, or of a silicide or an aluminide. The model also missed our pass mark on published processes for Co, Cu, Ni, Pt, W and four nitrides, with no silicide or aluminide among them. They were listed beforehand, but the model was then changed after runs on closely related cycles, and a few weren't calculated. In rev-vdW-DF2 it grew the metal in 13 of 15 that did (7 if every adsorbate crowds every other, and 4 in RPBE), though two of those were only a Cu precursor's own decomposition. The count stayed at 13 until more of nitrogen's steps were added, which made it 14, but that came after these results had been seen, so the gain is no test. It grew the metal in just 2 of 12 more that had been set aside as poorer tests. It grew a conducting nitride in 2 of 10 that did, and only from 450 °C. Of 28 that gave an oxide, another nitride or nothing, it wrongly grew the conductor in 11 (4 with that crowding), and nothing in 14. With O₂ or O₃ as the only co-reactant, all 12 processes of Co, Cu, Ni and W really gave oxides, but it gave the metal in 7. It was off by a mean 122 K (23% of the absolute temperature; +89 K with its sign) in 11 lowest reported temperatures of growth, most of all on the nitrides, against 79 K for guessing their median. In 11 temperatures of decomposition, many only bounds and none on Cu or Ni, it was off by 264 K (51%; +264 K), or 135 K (26%; +84 K) with graphite, against 66 K. Those figures count as 650 °C the 2 that didn't grow below that, and the 7 that didn't decompose (1 with graphite)."], "members": [{"member": "Rh(100)", "note": "No temperature can be given in RPBE. The precursor's carbon has no sink in the model's main runs, so any that stays shuts the face, and limits the growth by assumption. A lack of deposition by the precursor alone, or a window's upper end, is therefore no sign that it's stable. In the other limit, if its carbon can also become graphite with no barrier, which may be too easy, the precursor alone first goes on depositing at 175 °C in rev-vdW-DF2. Only bare C atoms and chains become graphite, so any other fragments can jam the face, and delay that by over 100 K. Near or below the simulated amounts of O*, DFT's layers rebuild the face or react, so their saturation is unsure, and a real face may go on reacting.", "rev-vdW-DF2": 448.0, "r²SCAN+rVV10": 473.0, "optB88-vdW": 423.0}, {"member": "Rh(111)", "note": "No temperature can be given in RPBE. Its outcome depends on steps whose tops weren't found. The precursor's carbon has no sink in the model's main runs, so any that stays shuts the face, and limits the growth by assumption. A lack of deposition by the precursor alone, or a window's upper end, is therefore no sign that it's stable. In the other limit, if its carbon can also become graphite with no barrier, which may be too easy, the precursor alone first goes on depositing at 150 °C in rev-vdW-DF2. Only bare C atoms and chains become graphite, so any other fragments can jam the face, and delay that by over 100 K.", "rev-vdW-DF2": 423.0, "r²SCAN+rVV10": 448.0, "optB88-vdW": 423.0}, {"member": "Rh(211)", "note": "No temperature can be given in RPBE. In the model all sites are alike, and each fragment and top has the best place that was found, so on this face every site can act as the step's edge, and the terraces have no paths of their own. The precursor's carbon has no sink in the model's main runs, so any that stays shuts the face, and limits the growth by assumption. A lack of deposition by the precursor alone, or a window's upper end, is therefore no sign that it's stable. In the other limit, if its carbon can also become graphite with no barrier, which may be too easy, the precursor alone first goes on depositing at 150 °C in rev-vdW-DF2. Only bare C atoms and chains become graphite, so any other fragments can jam the face, and delay that by over 100 K. Near or below the simulated amounts of C* and O*, DFT's layers rebuild the face or react, so their saturation is unsure, and a real face may go on reacting.", "rev-vdW-DF2": 423.0, "r²SCAN+rVV10": 448.0, "optB88-vdW": 423.0}], "agreement": {"margin": 25.0, "all methods": {"on_each_member's_sign": {"agree": 3, "disagree": 0}, "on_each_pair's_order": {"agree": 0, "disagree": 0, "too_close_to_tell": 3}}, "r²SCAN+rVV10 against rev-vdW-DF2": {"on_each_member's_sign": {"agree": 3, "disagree": 0}, "on_each_pair's_order": {"agree": 0, "disagree": 0, "too_close_to_tell": 3}, "mean_difference": 25.0, "mean_absolute_difference_as_percent_of_the_mean_size": 5.8, "mean_absolute_difference_in_changes_between_members_as_percent_of_their_mean_size": null}, "optB88-vdW against rev-vdW-DF2": {"on_each_member's_sign": {"agree": 3, "disagree": 0}, "on_each_pair's_order": {"agree": 0, "disagree": 0, "too_close_to_tell": 3}, "mean_difference": -8.33, "mean_absolute_difference_as_percent_of_the_mean_size": 1.9, "mean_absolute_difference_in_changes_between_members_as_percent_of_their_mean_size": null}}}, {"quantity": "the width of the film's window of self-limited growth up to 400 °C, in K (25 for each temperature in it)", "methods_and_checks": ["Our own mean-field simulations of thermal ALD on one face of the film, every 25 °C from 50 to 650 °C, with rate constants from plane-wave DFT: rev-vdW-DF2's structures and vibrations, and each functional's single points. Doses are 10 Pa of the precursor for 2 s and 100 Pa of each co-reactant for 10 s. optB88-vdW is close kin to rev-vdW-DF2, and RPBE has no dispersion, which can give a molecule a false barrier to landing. The model has only the film's own surface and buries free carbon only where a quantity says so, so it can miss the decomposition that ends a real window. It assumes that by-products never return, so that an uphill cycle can run, that a dose of Si or B limits itself, and that just one layer of a compound film can react in a cycle, and mixes freely. It also assumes that H and a co-reactant's own species don't crowd the precursor's, though in DFT's layers they do. Many windows rest on that, so a note gives rev-vdW-DF2's value with shared crowding where it differs. Each cycle has its own list of steps, whose choice can change a carbon-bearing precursor's growth hundreds of times, and decide whether there is any. A full layer can jam, since a step's products need their whole size in it, which can give a false lack of growth. Growth can be very sensitive to those sizes: making one residue 7% smaller cut one cycle's a hundredfold, and giving fragments that differ only in H their own sizes, in place of one, moved some onsets by over 200 K, in several functionals alike. Growth counts as the film's where it's near its composition, the precursor doesn't go on depositing with its residues, and no one foreign solid stays favoured, with over one atom a nm² of its foreign elements on the face, through all the doses (in unlimited growth, the precursor's) of the last cycle, or of most of the last ones where they swing. One usually is after some dose, so a real film may be impure. Growth doesn't count as self-limited where a longer dose of the precursor, or of a co-reactant with Al or Zn, was found to raise the deposit steeply, to several layers. All four functionals put every checked deposition from a halide, a carbonyl or RuO4 too far uphill, by about half of its enthalpy's mean size, so a lack of growth, or etching, may be false even where they agree. This model missed our pass mark against published processes (70% of each outcome right, and temperatures within 50 K, better than guessing their median and 75% in order). So did an earlier version, whose cases guided its changes. It ran at its own doses, on flat faces, and is fitted to no case, but wasn't built blind to any. Growth counted, self-limited or not, at any temperature that the paper tried, unless one foreign solid stayed favoured. The figures are rev-vdW-DF2's. Its new cases are too few for a pass. Of 6 processes that grew the metal, it grew it in 3, but all of those are just old cases with one more dose. In 6 that grew an oxide or a nitride, it grew no metal, but nothing else either. For 7 precursors, its temperatures of decomposition were a mean 219 K from the published ones (42% of the absolute temperature; +162 K with its sign), or 120 K (23%; +40 K) if their carbon can become graphite, against 85 K for guessing their median. Many of the published ones are only upper bounds, and one is disputed. On the old cases, which are no test of the changes, it grew the metal in 19 of the 24 that did (RPBE in 4, and rev-vdW-DF2 in 2 if every adsorbate crowds every other), and wrongly in 3 of the 11 that didn't. It was off by 78 K (16%; +58 K) in 18 lowest reported temperatures of growth, against 47 K for guessing, and by 267 K (50%; +255 K) in 8 of decomposition, or 126 K (24%; +37 K) with graphite, against 86 K. Temperatures outside 50 to 650 °C count as those ends, and without graphite 9 of the 15 precursors didn't decompose below 650 °C. Most of the processes that grew the metal burn the ligands of Ru, Rh or Ir, and none confirms the model's growth from a chloride, or of a silicide or an aluminide. The model also missed our pass mark on published processes for Co, Cu, Ni, Pt, W and four nitrides, with no silicide or aluminide among them. They were listed beforehand, but the model was then changed after runs on closely related cycles, and a few weren't calculated. In rev-vdW-DF2 it grew the metal in 13 of 15 that did (7 if every adsorbate crowds every other, and 4 in RPBE), though two of those were only a Cu precursor's own decomposition. The count stayed at 13 until more of nitrogen's steps were added, which made it 14, but that came after these results had been seen, so the gain is no test. It grew the metal in just 2 of 12 more that had been set aside as poorer tests. It grew a conducting nitride in 2 of 10 that did, and only from 450 °C. Of 28 that gave an oxide, another nitride or nothing, it wrongly grew the conductor in 11 (4 with that crowding), and nothing in 14. With O₂ or O₃ as the only co-reactant, all 12 processes of Co, Cu, Ni and W really gave oxides, but it gave the metal in 7. It was off by a mean 122 K (23% of the absolute temperature; +89 K with its sign) in 11 lowest reported temperatures of growth, most of all on the nitrides, against 79 K for guessing their median. In 11 temperatures of decomposition, many only bounds and none on Cu or Ni, it was off by 264 K (51%; +264 K), or 135 K (26%; +84 K) with graphite, against 66 K. Those figures count as 650 °C the 2 that didn't grow below that, and the 7 that didn't decompose (1 with graphite)."], "members": [{"member": "Rh(100)", "note": "With shared crowding, 0 K. The precursor's own deposition leaves 100 K of rev-vdW-DF2's window if its carbon can also become graphite with no barrier. At 250 °C rev-vdW-DF2 favours solid C after Rh(C2H4)2(acac), by 0.66 eV an atom; and RhO2 after O2, by 0.48 eV an atom. The model keeps such atoms on top, for another dose to remove, so a real film may be less pure, or that solid. The precursor's carbon has no sink in the model's main runs, so any that stays shuts the face, and limits the growth by assumption. A lack of deposition by the precursor alone, or a window's upper end, is therefore no sign that it's stable. In the other limit, if its carbon can also become graphite with no barrier, which may be too easy, the precursor alone first goes on depositing at 175 °C in rev-vdW-DF2. Only bare C atoms and chains become graphite, so any other fragments can jam the face, and delay that by over 100 K. RhO2 leaves as fast as its vapour pressure in the model allows at 350 to 425 °C in RPBE. That rate is an upper bound, and the pressure can be several powers of ten off, so any etching, onset or end of growth there is unsure. Up to 400 °C the film is etched as RhO2 in only some functionals (375 to 400 °C in RPBE), so that may be their error. At 375 °C that gas's vapour pressure is about 1e-17 Pa in rev-vdW-DF2, 1e-23 Pa in r²SCAN+rVV10, 1e-18 Pa in optB88-vdW and 1e-5 Pa in RPBE. Near or below the simulated amounts of O*, DFT's layers rebuild the face or react, so their saturation is unsure, and a real face may go on reacting.", "rev-vdW-DF2": 350.0, "r²SCAN+rVV10": 325.0, "optB88-vdW": 325.0, "RPBE": 0.0}, {"member": "Rh(111)", "note": "With shared crowding, 0 K. The precursor's own deposition leaves 50 K of rev-vdW-DF2's window if its carbon can also become graphite with no barrier. At 275 °C rev-vdW-DF2 favours solid C after Rh(C2H4)2(acac), by 1.02 eV an atom; and RhO2 after O2, by 0.39 eV an atom. The model keeps such atoms on top, for another dose to remove, so a real film may be less pure, or that solid. Its outcome depends on steps whose tops weren't found. The precursor's carbon has no sink in the model's main runs, so any that stays shuts the face, and limits the growth by assumption. A lack of deposition by the precursor alone, or a window's upper end, is therefore no sign that it's stable. In the other limit, if its carbon can also become graphite with no barrier, which may be too easy, the precursor alone first goes on depositing at 150 °C in rev-vdW-DF2. Only bare C atoms and chains become graphite, so any other fragments can jam the face, and delay that by over 100 K. RhO2 leaves as fast as its vapour pressure in the model allows at 350 to 400 °C in RPBE. That rate is an upper bound, and the pressure can be several powers of ten off, so any etching, onset or end of growth there is unsure. Up to 400 °C the film is etched as RhO2 in only some functionals (375 to 400 °C in RPBE), so that may be their error. At 375 °C that gas's vapour pressure is about 1e-17 Pa in rev-vdW-DF2, 1e-23 Pa in r²SCAN+rVV10, 1e-18 Pa in optB88-vdW and 1e-5 Pa in RPBE.", "rev-vdW-DF2": 300.0, "r²SCAN+rVV10": 200.0, "optB88-vdW": 300.0, "RPBE": 0.0}, {"member": "Rh(211)", "note": "With shared crowding, 0 K. The precursor's own deposition leaves 50 K of rev-vdW-DF2's window if its carbon can also become graphite with no barrier. At 275 °C rev-vdW-DF2 favours solid C after Rh(C2H4)2(acac), by 0.89 eV an atom; and RhO2 after O2, by 0.46 eV an atom. The model keeps such atoms on top, for another dose to remove, so a real film may be less pure, or that solid. In the model all sites are alike, and each fragment and top has the best place that was found, so on this face every site can act as the step's edge, and the terraces have no paths of their own. The precursor's carbon has no sink in the model's main runs, so any that stays shuts the face, and limits the growth by assumption. A lack of deposition by the precursor alone, or a window's upper end, is therefore no sign that it's stable. In the other limit, if its carbon can also become graphite with no barrier, which may be too easy, the precursor alone first goes on depositing at 150 °C in rev-vdW-DF2. Only bare C atoms and chains become graphite, so any other fragments can jam the face, and delay that by over 100 K. RhO2 leaves as fast as its vapour pressure in the model allows at 350 to 425 °C in RPBE. That rate is an upper bound, and the pressure can be several powers of ten off, so any etching, onset or end of growth there is unsure. Up to 400 °C the film is etched as RhO2 in only some functionals (375 to 400 °C in RPBE), so that may be their error. At 375 °C that gas's vapour pressure is about 1e-17 Pa in rev-vdW-DF2, 1e-23 Pa in r²SCAN+rVV10, 1e-18 Pa in optB88-vdW and 1e-5 Pa in RPBE. In rev-vdW-DF2 at 75 to 150 and 325 to 650 °C the cycles leave over 1.5 units of adsorbed oxide on each nm². It's crowded by its footprint, a rough rule on which the growth can depend strongly. Near or below the simulated amounts of C* and O*, DFT's layers rebuild the face or react, so their saturation is unsure, and a real face may go on reacting.", "rev-vdW-DF2": 300.0, "r²SCAN+rVV10": 300.0, "optB88-vdW": 325.0, "RPBE": 0.0}], "agreement": {"margin": 25.0, "all methods but RPBE": {"on_each_member's_sign": {"agree": 3, "disagree": 0}, "on_each_pair's_order": {"agree": 0, "disagree": 0, "too_close_to_tell": 3}}, "all methods": {"on_each_member's_sign": {"agree": 0, "disagree": 0, "too_close_to_tell": 3}, "on_each_pair's_order": {"agree": 0, "disagree": 0, "too_close_to_tell": 3}}, "r²SCAN+rVV10 against rev-vdW-DF2": {"on_each_member's_sign": {"agree": 3, "disagree": 0}, "on_each_pair's_order": {"agree": 1, "disagree": 0, "too_close_to_tell": 2}, "mean_difference": -41.7, "mean_absolute_difference_as_percent_of_the_mean_size": 13.2, "mean_absolute_difference_in_changes_between_members_as_percent_of_their_mean_size": 200.0}, "optB88-vdW against rev-vdW-DF2": {"on_each_member's_sign": {"agree": 3, "disagree": 0}, "on_each_pair's_order": {"agree": 0, "disagree": 0, "too_close_to_tell": 3}, "mean_difference": 0.0, "mean_absolute_difference_as_percent_of_the_mean_size": 5.3, "mean_absolute_difference_in_changes_between_members_as_percent_of_their_mean_size": 100.0}, "RPBE against rev-vdW-DF2": {"on_each_member's_sign": {"agree": 0, "disagree": 0, "too_close_to_tell": 3}, "on_each_pair's_order": {"agree": 0, "disagree": 0, "too_close_to_tell": 3}, "mean_difference": -317.0, "mean_absolute_difference_as_percent_of_the_mean_size": 100.0, "mean_absolute_difference_in_changes_between_members_as_percent_of_their_mean_size": 100.0}}}]}